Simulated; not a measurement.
{"material": "R-3c Al₂O₃(01-12) on R-3c RhF₃(01-12)", "family": "junctions of semiconductors and insulators", "design": {"substrate": "RhF3", "film": "Al2O3", "fit": 1}, "method": "One abrupt interface between two stoichiometric slabs in vacuum, at 0 K, with the film strained to the substrate. Indices are on the axes of each space group's standard setting. Each crystal was relaxed beforehand in r²SCAN+rVV10 in VASP. The learned potential PET-MAD ranked its faces and endings, and with D3 chose the arrangement, and but for magnetic metals and some other magnets set the film's thinning and inner displacements and each slab's far face, which DFT holds as they are. r²SCAN+rVV10 in our DFT code (PAW, 480 eV, dipole correction) relaxed up to 6 Å on each side of the interface, and the same atoms of each slab alone, for up to three pairs of endings. The values are those of the pair with the highest work of separation less the cost of its two cuts, which is the potential's less what the bare slabs gain in DFT. Band edges are those of the unstrained bulk crystals in HSE06, plus any spin–orbit shift from r²SCAN in VASP, lined up by the atoms' potentials in each slab's middle, and followed to the interface along any field there.", "check_against_measurements": {"summary": "The valence offsets were compared with published measurements on 103 pairs, whatever face was measured, and the conduction offsets on 40, many of them derived from measured gaps. They were 0.91 and 0.93 eV off (root mean square). Half of the valence offsets were within 0.38 eV, but 19 missed by over 1 eV, and the worst by 3.9 eV. Sorted afterwards, those with a face that is said to be made neutral by a partly filled plane, or with a warning of a field, did no better than predicting no change, and those with a gap of over 6 eV were about 1.2 eV off. The work and the dipole are unchecked. About a fifth of the library was added after this comparison: most of its magnets, ordered alloys and semimetals, every crystal of over 24 atoms, and those with Pr, Nd or a noble gas.", "properties": {"valence offset": {"bar": "missed, with a mean error in a change of 0.92 eV, against a bar of 0.35 and 1.76 for predicting no change", "least_change_taken_as_resolved": "0.95 eV"}, "conduction offset": {"bar": "missed, with a mean error in a change of 0.70 eV, against a bar of 0.35 and 1.42 for predicting no change", "least_change_taken_as_resolved": "0.95 eV"}}}, "known_limit": "Our DFT code often warns that a k-mesh, which is shifted off Γ, lacks the crystal's symmetry. For 107 bulk crystals with that warning, the HSE06 gaps were within 0.1 eV of VASP's. Its effect on the slabs is untested.", "warnings": ["Nothing tests how far the two crystals would react in time, or whether this interface could be grown. Other faces, endings or oxygen contents can give very different values."], "caution": "Some of these results are doubtful; see the notes after them.", "substrate": {"formula": "RhF3", "space_group": "R-3c", "lattice_lengths_A": [4.837, 4.837, 13.542], "face": "(01-12)", "cells_in_the_ending": 1, "outer_planes_before_relaxing": "F, F₂ at 1.2 Å, Rh₂ at 1.8 Å, F₂ at 2.4 Å (the cut goes through a plane of F₂, and leaves it partly filled, with F)", "on_the_relaxed_bare_face": "each element's outermost atom lies at a depth of 0.0 Å for F and 1.7 Å for Rh", "hse06_gap_eV": 3.2, "r2scan_rvv10_gap_without_spin_orbit_coupling_eV": 1.43, "spin_orbit_coupling_included": true, "bare_ionisation_energy_eV": 9.55, "bare_electron_affinity_eV": 6.35}, "film": {"formula": "Al2O3", "space_group": "R-3c", "lattice_lengths_A": [4.749, 4.749, 12.952], "face": "(01-12)", "cells_in_the_ending": 1, "outer_planes_before_relaxing": "O₂, Al₂ at 0.4 Å, O₂ at 1.1 Å, Al₂ at 1.8 Å", "on_the_relaxed_bare_face": "each element's outermost atom lies at a depth of 0.0 Å for O and 0.4 Å for Al", "note": "The lattice lengths are the unstrained crystal's, and the bare levels the strained film's.", "hse06_gap_eV": 8.2, "r2scan_rvv10_gap_without_spin_orbit_coupling_eV": 7.18, "spin_orbit_coupling_included": false, "bare_ionisation_energy_eV": 8.32, "bare_electron_affinity_eV": 0.12}, "fit": "1 cell of Al₂O₃(01-12) on 1 of RhF₃(01-12), with [2-1-10] along [2-1-10], in 25.7 Å² and 106 atoms; the film is strained by +3.8% and +1.8% in the plane and −1.8% along its normal", "values": {"valence_offset_eV": -0.72, "conduction_offset_eV": 4.28, "work_of_separation_J_per_m2": 1.8, "shortest_distance_across_A": 1.71, "interface_dipole_eV": -1.95, "alignment": "straddling (type I), with the lower conduction edge in RhF₃ and the higher valence edge in RhF₃"}, "standard_errors": {}, "definitions": {"valence_offset_eV": "The film's valence edge less the substrate's.", "conduction_offset_eV": "The film's conduction edge less the substrate's.", "work_of_separation_J_per_m2": "The energy to part the interface into two relaxed slabs, with the film still strained.", "shortest_distance_across_A": "The shortest distance between an atom of the substrate and one of the film.", "interface_dipole_eV": "How far joining raises the film's levels against the substrate's, from where a common vacuum level puts them."}, "search": ["the learned potential PET-MAD, with D3's dispersion, relaxed 32 placings, and has a work of separation of 1.83 J/m² for this one", "RhF₃ ends, before relaxing and in one cell of its face, in F, F₂ at 1.2 Å, Rh₂ at 1.8 Å, F₂ at 2.4 Å (the cut goes through a plane of F₂, and leaves it partly filled, with F)", "Al₂O₃ ends, before relaxing and in one cell of its face, in O₂, Al₂ at 0.4 Å, O₂ at 1.1 Å, Al₂ at 1.8 Å"], "other_endings": [], "bonding": "shortest distance across 1.71 Å (Al–F, the film's atom first); contacts within 1.17 times their covalent radii and 0.7 Å of both atoms' shortest: Al–F 3.9 per nm² at 1.71 Å, O–Rh 3.9 per nm² at 2.15 Å", "structure": {"cell_A": [[4.837, 0.0, 0.0], [0.0, 5.308, 0.0], [0.0, 0.0, 56.0]], "symbols": "F F F Rh Rh F F F F F F Rh Rh F F F F F F Rh Rh F F F F F F Rh Rh F F F F F F Rh Rh F F F F F F Rh Rh F F F F F F Rh Rh F F F O O Al Al O O Al Al O O O O Al Al O O Al Al O O O O Al Al O O Al Al O O O O Al Al O O Al Al O O O O Al Al O O Al Al O O", "substrate_atoms": 56, "positions_from_the_learned_potential_A": [[3.96, 2.93, 7.31], [1.49, 3.68, 8.35], [0.72, 1.02, 8.34], [4.74, 2.7, 9.0], [2.31, 0.04, 9.0], [3.14, 1.74, 9.62], [3.96, 4.41, 9.61], [1.56, 5.14, 10.81], [0.8, 2.49, 10.81], [4.04, 0.55, 11.97], [3.22, 3.2, 11.98], [2.42, 4.91, 12.58], [0.0, 2.25, 12.59], [0.79, 3.96, 13.2], [1.63, 1.3, 13.2], [4.0, 2.03, 14.37], [3.25, 4.68, 14.37], [1.63, 2.75, 15.53], [0.79, 0.09, 15.53], [0.0, 1.8, 16.15], [2.42, 4.45, 16.15], [3.21, 0.85, 16.76], [4.05, 3.51, 16.76], [1.58, 4.23, 17.93], [0.84, 1.58, 17.93], [4.05, 4.95, 19.1], [3.21, 2.3, 19.1], [2.42, 4.0, 19.71], [0.0, 1.35, 19.71], [0.79, 3.06, 20.33], [1.63, 0.4, 20.33], [4.0, 1.13, 21.49], [3.25, 3.78, 21.49], [1.63, 1.85, 22.66], [0.79, 4.5, 22.66], [0.0, 0.9, 23.27], [2.42, 3.55, 23.27], [3.21, 5.26, 23.89], [4.05, 2.61, 23.89], [1.58, 3.33, 25.06], [0.84, 0.68, 25.06], [4.05, 4.05, 26.22], [3.21, 1.4, 26.22], [2.41, 3.1, 26.85], [4.84, 0.45, 26.82], [0.79, 2.14, 27.45], [1.61, 4.81, 27.46], [4.02, 0.31, 28.6], [3.18, 2.81, 28.67], [1.73, 0.89, 29.92], [0.87, 3.5, 29.76], [0.08, 5.23, 30.29], [2.5, 2.61, 30.58], [3.25, 4.37, 30.83], [4.19, 1.65, 31.21], [0.83, 4.64, 31.92], [2.26, 2.4, 48.69], [3.08, 5.06, 48.69], [3.73, 3.35, 48.29], [1.61, 0.7, 48.29], [0.5, 4.46, 47.83], [0.0, 1.81, 47.82], [1.43, 2.99, 47.07], [3.9, 0.34, 47.07], [3.12, 3.71, 46.59], [2.22, 1.06, 46.59], [4.63, 0.23, 45.35], [0.71, 2.89, 45.35], [1.46, 1.0, 44.95], [3.87, 3.65, 44.95], [2.94, 2.17, 44.28], [2.4, 4.82, 44.28], [3.88, 0.68, 43.6], [1.46, 3.34, 43.6], [0.72, 1.46, 43.24], [4.62, 4.11, 43.24], [2.2, 3.25, 41.91], [3.14, 0.6, 41.91], [3.88, 4.02, 41.54], [1.46, 1.36, 41.55], [0.52, 5.19, 40.87], [4.82, 2.53, 40.87], [1.46, 3.7, 40.19], [3.88, 1.05, 40.19], [3.14, 4.48, 39.82], [2.2, 1.82, 39.82], [4.62, 0.96, 38.5], [0.72, 3.62, 38.5], [1.46, 1.73, 38.13], [3.88, 4.38, 38.13], [2.94, 2.9, 37.49], [2.4, 0.24, 37.46], [3.87, 1.43, 36.76], [1.48, 4.06, 36.77], [0.71, 2.19, 36.43], [4.63, 4.83, 36.4], [2.24, 3.92, 35.1], [3.12, 1.44, 35.12], [3.98, 4.67, 34.67], [1.43, 2.07, 34.74], [0.56, 0.61, 34.06], [0.06, 3.19, 33.97], [1.65, 4.4, 33.4], [3.83, 1.67, 33.37], [3.17, 5.29, 33.17], [2.35, 2.64, 32.75]], "relaxed_positions_A": [[3.96, 2.93, 7.31], [1.49, 3.68, 8.35], [0.72, 1.02, 8.34], [4.74, 2.7, 9.0], [2.31, 0.04, 9.0], [3.14, 1.74, 9.62], [3.96, 4.41, 9.61], [1.56, 5.14, 10.81], [0.8, 2.49, 10.81], [4.04, 0.55, 11.97], [3.22, 3.2, 11.98], [2.42, 4.91, 12.58], [0.0, 2.25, 12.59], [0.79, 3.96, 13.2], [1.63, 1.3, 13.2], [4.0, 2.03, 14.37], [3.25, 4.68, 14.37], [1.63, 2.75, 15.53], [0.79, 0.09, 15.53], [0.0, 1.8, 16.15], [2.42, 4.45, 16.15], [3.21, 0.85, 16.76], [4.05, 3.51, 16.76], [1.58, 4.23, 17.93], [0.84, 1.58, 17.93], [4.05, 4.95, 19.1], [3.21, 2.3, 19.1], [2.42, 4.0, 19.71], [0.0, 1.35, 19.71], [0.79, 3.06, 20.33], [1.63, 0.4, 20.33], [4.0, 1.13, 21.49], [3.25, 3.78, 21.49], [1.63, 1.85, 22.66], [0.79, 4.5, 22.66], [0.0, 0.9, 23.27], [2.42, 3.55, 23.27], [3.21, 5.26, 23.89], [4.05, 2.61, 23.89], [1.58, 3.33, 25.06], [0.84, 0.68, 25.06], [4.05, 4.05, 26.22], [3.21, 1.4, 26.22], [2.41, 3.1, 26.85], [4.83, 0.45, 26.82], [0.79, 2.15, 27.44], [1.61, 4.81, 27.46], [4.0, 0.3, 28.58], [3.18, 2.82, 28.66], [1.74, 0.89, 29.9], [0.89, 3.5, 29.74], [0.08, 5.22, 30.27], [2.5, 2.61, 30.58], [3.26, 4.36, 30.83], [4.19, 1.64, 31.18], [0.86, 4.62, 31.89], [2.25, 2.41, 48.68], [3.07, 5.06, 48.68], [3.72, 3.35, 48.28], [1.6, 0.7, 48.28], [0.49, 4.46, 47.82], [-0.01, 1.81, 47.82], [1.42, 2.99, 47.06], [3.89, 0.34, 47.06], [3.11, 3.72, 46.59], [2.21, 1.06, 46.59], [4.62, 0.23, 45.34], [0.7, 2.89, 45.34], [1.45, 1.0, 44.94], [3.86, 3.66, 44.94], [2.93, 2.17, 44.27], [2.39, 4.83, 44.27], [3.87, 0.68, 43.59], [1.45, 3.34, 43.59], [0.71, 1.46, 43.23], [4.61, 4.11, 43.23], [2.19, 3.25, 41.9], [3.13, 0.6, 41.9], [3.87, 4.02, 41.54], [1.45, 1.37, 41.54], [0.51, 5.19, 40.86], [4.81, 2.54, 40.86], [1.45, 3.7, 40.18], [3.87, 1.05, 40.18], [3.13, 4.48, 39.82], [2.19, 1.82, 39.82], [4.61, 0.96, 38.49], [0.71, 3.62, 38.49], [1.45, 1.73, 38.13], [3.87, 4.39, 38.13], [2.93, 2.91, 37.47], [2.39, 0.25, 37.44], [3.86, 1.43, 36.77], [1.47, 4.06, 36.77], [0.7, 2.19, 36.42], [4.62, 4.83, 36.38], [2.23, 3.92, 35.08], [3.12, 1.44, 35.11], [3.97, 4.67, 34.66], [1.43, 2.08, 34.74], [0.56, 0.62, 34.03], [0.07, 3.19, 33.95], [1.64, 4.42, 33.4], [3.83, 1.66, 33.38], [3.17, 5.29, 33.15], [2.37, 2.64, 32.72]], "largest_force_eV_per_A": 0.067}, "notes_on_the_results": {"warnings": ["Alone, the slab of RhF₃ has states deep in its gap, as a face that isn't fully reconstructed does. Its bare levels, the dipole and the work may therefore be far from a real surface's, and so may the line-up where the crystals hardly bond."]}, "run_times": ["structure search with the learned potential PET-MAD and D3 (106 atoms): 400 s on 16 vCPUs (AMD EPYC).", "r²SCAN+rVV10 potentials and edges of a bulk crystal in our DFT code, 2 runs (8 to 10 atoms): 4 to 8 s each on 16 vCPUs (AMD EPYC).", "HSE06 band edges of a bulk crystal in our DFT code, 2 runs (8 to 10 atoms): 6 to 20 s each on 16 vCPUs (AMD EPYC, Intel Xeon).", "r²SCAN+rVV10 relaxation of a slab in our DFT code, 3 runs (50 to 106 atoms): 32 to 714 s each on 16 vCPUs (AMD EPYC, Intel Xeon).", "r²SCAN+rVV10 single point of a slab in our DFT code, 3 runs (50 to 106 atoms): 28 to 179 s each on 16 vCPUs (AMD EPYC, Intel Xeon)."]}